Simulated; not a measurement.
{"formula": "Y6Pt2Zn", "space_group": "Immm", "property": "Bader charges", "method": {"name": "r²SCAN, with Bader's analysis of the density", "program": "our DFT code", "known_error": "In our tests on over 100 crystals, our DFT code's and VASP's mean charges of an element differed by 0.01 e in the median, and by about 0.3 e at most, in perchlorates, where our DFT code's match a calculation with all the electrons."}, "notes": ["Sites are numbered by element in the order of the structure's list, and are given only where an element's atoms differ by 0.05 e or more.", "A Bader charge is not an oxidation state: in a salt it's usually smaller, and in an alloy it also counts how the atoms share the space.", "Our own script averages the atoms' charges, and gives any maximum of the density on a bond between two like atoms of a non-metal or metalloid to those atoms.", "Electrons between the atoms, as in an electride, count as an atom's unless the density has a maximum there.", "The values leave out spin–orbit coupling."], "values": {"mean_charges_e": {"Y": 1.18, "Pt": -2.44, "Zn": -2.2}, "charges_of_unlike_sites_e": {"Y1": 0.86, "Y2": 1.32, "Y3": 1.37, "Zn1": -2.48, "Zn2": -1.91}, "mean_basin_volumes_Å3": {"Y": 21.5, "Pt": 33.5, "Zn": 38.2}}, "structure": {"cell": {"a": 9.407, "b": 9.686, "c": 10.284}, "sites": [["Y", "8l", 0, 0.3073, 0.2382], ["Y", "8m", 0.1986, 0, 0.1678], ["Y", "8n", 0.2837, 0.3222, 0], ["Pt", "4g", 0, 0.1641, 0], ["Pt", "4i", 0, 0, 0.3654], ["Zn", "2b", 0, 0.5, 0.5], ["Zn", "2d", 0.5, 0, 0.5]], "relaxed_in": "r²SCAN", "starting_structure": "a guess, made by putting other elements into a known structure and scaling its cell"}, "ground_state": {"method": "r²SCAN", "program": "our DFT code", "energy_above_hull_meV_per_atom": 40, "magnetic_order": "none"}, "run_times": {"this_property": ["Our DFT code, r²SCAN single point with Bader charges (18 atoms, 192 k-points): 17 s on 16 vCPUs (AMD EPYC)."]}}